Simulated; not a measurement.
{"series": "Adsorption of SiH2Cl2 on hydroxylated crystalline oxides, beyond DFT", "what_changes": "the oxide", "about": "These values are gathered from the members' own records, and the series may have further members that aren't given here. A pair of members is compared in the methods that have both. The methods disagree on it if two put it in opposite orders, each by more than any stated margin, and it's otherwise too close to tell if one is within that margin. Signs are counted likewise. A percentage is null where the mean size is within the margin. Agreement between methods doesn't show that they're right.", "quantities": [{"quantity": "adsorption energy, in eV", "methods_and_checks": ["Plane-wave PAW DFT, with one adsorbate in a periodic slab's cell. A learned potential proposed the poses, r²SCAN+rVV10 relaxed the best, and the other functionals took its lowest structure, which they relaxed again on metals and left as it was elsewhere, so another form may be lower in them. Each value is for the lowest structure found in which the adsorbate stays whole, counted from the clean slab and the free adsorbate, and is negative for binding. A member that reacted in every start, or in effect in its lowest structure, is missing. Reactions weren't searched for and no barrier was calculated, so a member with no remark on a lower product may be only metastable too. Members can also differ in their cell, as each one's coverage shows, and unlike surfaces in their slab's thickness and in how fully they're ended. The methods beyond DFT are single points on r²SCAN+rVV10's structures. The RPA takes the whole slab and PBEsol's orbitals, and rSE adds renormalised single excitations. A CCSD(T)-corrected value is RPA+rSE's on the slab, or failing that r²SCAN+rVV10's, plus CCSD(T)'s difference from it on a capped cluster."], "members": [{"member": "hydroxylated α-Al₂O₃(0001), with 15.3 bridging OH per nm²", "note": "0.7 per nm²; Si bonded to the surface's O at 1.74 Å, hydrogen-bonded, with 1 Al–O bond of the slab opened; in r²SCAN+rVV10 its class is unchecked against measurements; in RPA+rSE its class is unchecked against measurements; a value beyond DFT has a doubt", "RPA+rSE": -0.42, "RPA": -0.19, "r²SCAN+rVV10": -0.57, "rev-vdW-DF2": -0.52, "RPBE-D3": -0.51, "HSE06-D3": -0.73, "ωB97M-V": -0.55}, {"member": "hydroxylated anatase TiO₂(001), with 4.7 terminal OH per nm²", "note": "0.8 per nm²; Cl bonded to the surface's Ti at 2.43 Å, hydrogen-bonded, with 1 Si–Cl bond much stretched; in r²SCAN+rVV10 its class is unchecked against measurements; its own record has a doubt; in RPA+rSE its class is unchecked against measurements; a value beyond DFT has a doubt", "RPA+rSE": -1.17, "RPA": -0.62, "r²SCAN+rVV10": -0.82, "rev-vdW-DF2": -0.52, "RPBE-D3": -0.35, "HSE06-D3": -0.89, "ωB97M-V": -0.82}, {"member": "hydroxylated monoclinic ZrO₂(-111), with 4.5 bridging OH per nm²", "note": "0.8 per nm²; Si bonded to the surface's O at 1.79 Å, hydrogen-bonded, with 1 Zr–O bond of the slab opened; the search also met a lower product of a reaction, at -1.94 eV in r²SCAN+rVV10; in r²SCAN+rVV10 its class is unchecked against measurements; in RPA+rSE its class is unchecked against measurements", "RPA+rSE": -1.59, "RPA": -1.49, "r²SCAN+rVV10": -1.85, "rev-vdW-DF2": -1.5, "RPBE-D3": -1.36, "HSE06-D3": -2.18, "ωB97M-V": -1.9}], "agreement": {"margin": 0.05, "all methods": {"on_each_member's_sign": {"agree": 3, "disagree": 0}, "on_each_pair's_order": {"agree": 2, "disagree": 1}}, "RPA against RPA+rSE": {"on_each_member's_sign": {"agree": 3, "disagree": 0}, "on_each_pair's_order": {"agree": 3, "disagree": 0}, "mean_difference": 0.293, "mean_absolute_difference_as_percent_of_the_mean_size": 27.7, "mean_absolute_difference_in_changes_between_members_as_percent_of_their_mean_size": 38.5}, "r²SCAN+rVV10 against RPA+rSE": {"on_each_member's_sign": {"agree": 3, "disagree": 0}, "on_each_pair's_order": {"agree": 3, "disagree": 0}, "mean_difference": -0.02, "mean_absolute_difference_as_percent_of_the_mean_size": 23.9, "mean_absolute_difference_in_changes_between_members_as_percent_of_their_mean_size": 52.1}, "rev-vdW-DF2 against RPA+rSE": {"on_each_member's_sign": {"agree": 3, "disagree": 0}, "on_each_pair's_order": {"agree": 2, "disagree": 0, "too_close_to_tell": 1}, "mean_difference": 0.213, "mean_absolute_difference_as_percent_of_the_mean_size": 26.4, "mean_absolute_difference_in_changes_between_members_as_percent_of_their_mean_size": 64.1}, "RPBE-D3 against RPA+rSE": {"on_each_member's_sign": {"agree": 3, "disagree": 0}, "on_each_pair's_order": {"agree": 2, "disagree": 1}, "mean_difference": 0.32, "mean_absolute_difference_as_percent_of_the_mean_size": 35.8, "mean_absolute_difference_in_changes_between_members_as_percent_of_their_mean_size": 77.8}, "HSE06-D3 against RPA+rSE": {"on_each_member's_sign": {"agree": 3, "disagree": 0}, "on_each_pair's_order": {"agree": 3, "disagree": 0}, "mean_difference": -0.207, "mean_absolute_difference_as_percent_of_the_mean_size": 37.1, "mean_absolute_difference_in_changes_between_members_as_percent_of_their_mean_size": 74.4}, "ωB97M-V against RPA+rSE": {"on_each_member's_sign": {"agree": 3, "disagree": 0}, "on_each_pair's_order": {"agree": 3, "disagree": 0}, "mean_difference": -0.03, "mean_absolute_difference_as_percent_of_the_mean_size": 24.8, "mean_absolute_difference_in_changes_between_members_as_percent_of_their_mean_size": 56.4}}}]}